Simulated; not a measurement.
{"reaction": "SiBr4 + CH3C(O)OH → SiBr3OC(CH3)(O) + HBr", "what": "Protolysis in the gas: the CH3C(O)O of CH3C(O)OH takes the place of Br on Si, and that leaves with its H.", "about": "One reaction of two uncharged molecules in the gas. The first is a precursor for atomic layer or chemical vapour deposition, a fragment of one or the product of its earlier exchanges, and the other a co-reactant, etchant, by-product or radical that it may meet. Such reactions run where doses overlap, and are only analogues of those on a surface. The reaction was listed by rule, so the same pair may react faster in another way, and its molecules may never have been made. Each is taken as a monomer, though some, such as BH3 and many of Al's, dimerise. Formulas show which atoms are joined, and no multiple bonds.", "method": {"program": "PySCF 2.15.1, in Gaussian basis sets with density fitting. Elements beyond Kr have scalar-relativistic core potentials, and lighter ones no relativity.", "search": "The learned potential OrbMol-v2 searched each molecule's shapes, conformers and spins. It sought the path from random guesses with the bonds half made, and by drawing the free molecules together, and followed each saddle down on both sides. Isomers of one complex are taken to interconvert freely.", "structures": "The lowest few forms of each molecule and the lowest path's saddles were relaxed in ωB97X-D3(BJ), in def2-TZVP with def2-SVP on C and H. So were that path's intermediates, and the reactants' complex and the deepest one where the potential binds them by over 34 kJ/mol, in one whole spin. That functional also gave the harmonic vibrations (by finite differences), the dipoles, the Mayer bond orders and the Hirshfeld charges, whose free atoms are spherical, spin-restricted Hartree–Fock ones.", "energies": "Single points on those structures in def2-TZVPD, with no counterpoise correction. ωB97M-V is the main method, and each molecule has the spin that is lowest in it. Open shells are unrestricted, and so is a singlet saddle, pair's complex or molecule with a partly filled d shell, where ωB97X-D3(BJ) finds that lower. Those states were tested for stability only in that functional, from which the others start. The d⁰ molecules of Cr, Ru and Os were tested too, unless a doubt says otherwise, but are taken as open shells only where all four functionals prefer that by 8 kJ/mol or more, since exact exchange favours it. Other singlet molecules are restricted and untested. r²SCAN has no exact exchange, and usually puts barriers too low. Spin–orbit coupling is left out, but for the levels of free O, OH and halogen atoms, which are from separate first-order PBE0 runs in our DFT code.", "CCSD(T)": "On restricted Hartree–Fock orbitals with a frozen core, in def2-TZVPP, plus MP2's change on going to def2-QZVPP. It isn't extrapolated to a complete basis. Transition metals' outer s and p shells, and the d shells of Ga to Br and In to I, are correlated in these valence bases with no counterpoise correction, which overbinds their saddles and complexes (by up to 26 kJ/mol, or 39%, in a few tests in MP2).", "thermal_terms": "Ideal gases at 1 bar, of rigid rotors with unscaled harmonic vibrations, each in one conformer. The entropy of modes under about 100 cm⁻¹ is damped by Grimme's formula. All the methods share these terms.", "rates": "Transition-state theory from the free reactants over each saddle, with Eckart's tunnelling. That is in series with their meeting, as hard spheres 5 Å across, and with the products' parting, by detailed balance with such a meeting (or for a single product, with its falling apart at kT/h). They're forward rates, in the limit of high pressure, with any complex in a steady state. An error of 10 kJ/mol changes one eightfold at 300 °C. The shared entropies' error can be tenfold too, and isn't in the spread."}, "known_errors": ["Against measurements on small molecules, ωB97M-V missed three of our five marks. Its reaction enthalpies are off by 7 kJ/mol on average (8%) in 27 cases with no transition metal, which passed, and by 20 (24%) in 14 with one, which missed. Its 16 rates of abstraction are off threefold on average, which passed. Its 12 other rates are off twentyfold, and their changes between like cases by 106%, which missed. The worst are its only two of transition metals: Ti(NMe2)4 with NH3 is ten million times too slow, for no known reason, and Fe(CO)4 with H2, which changes spin, 20,000 times too fast. Its 20 activation energies are off by 7 kJ/mol (42%), which missed. In that order CCSD(T), which lacks that Ti case, is off by 6%, 16%, elevenfold, eightfold and 21%. Four more cases have no calculated rate. Nearly all the rates are of silanes and germanes, and none is of Mo, W, Ru, Rh or Ir, nor of an exchange between centres, a silylation, an addition to an oxo or a transfer of O.", "In 47 random cases with a rate, most of them small, a separate search from other random starts gave one over ten times higher in 1 (2%), by 300,000 times, and over ten times lower in 2.", "DFT refines only the potential's lowest saddle for a stage, unless that fails. "], "molecules": {"SiBr4": {"spin": "singlet", "reacting_bonds": ["Si–Br 2.18 Å, order 1.26"], "charges_e": ["Si +0.25"], "dipole_D": 0.01, "symmetry_number": 12}, "CH3C(O)OH": {"spin": "singlet", "reacting_bonds": ["H–O 0.97 Å, order 0.95"], "dipole_D": 1.77, "symmetry_number": 1}, "SiBr3OC(CH3)(O)": {"spin": "singlet", "reacting_bonds": ["Si–O 1.65 Å, order 1.14; summed over that group's 2 donor atoms, 1.20"], "charges_e": ["Si +0.34"], "dipole_D": 2.48, "symmetry_number": 1}, "HBr": {"spin": "singlet", "reacting_bonds": ["H–Br 1.42 Å, order 0.99"], "dipole_D": 0.95, "symmetry_number": 1}}, "reaction_enthalpy_at_298_K_kJ_mol": {"ωB97M-V": -8.1, "PW6B95-D3(BJ)": -2.5, "PBE0-D3(BJ)": 3.1, "r²SCAN-D4": -5.8, "CCSD(T)": -10.5, "range": "13.6 kJ/mol, of values near zero", "signs": "differ"}, "of_which_zero_point_kJ_mol": -12.3, "reaction_entropy_at_298_K_J_mol_K": -11.0, "ωB97M-V_reaction_free_energy_at_1_bar_kJ_mol": {"100 °C": -3.7, "200 °C": -2.2, "300 °C": -0.8, "400 °C": 0.5}, "paths": [{"whole_spin": "singlet", "tries": 192, "path": "The lowest found. A lower one may exist.", "stages": [{"saddle_between": "the reactants' complex and the products' complex, by descents in DFT", "imaginary_mode_cm-1": "144i", "enthalpy_over_the_free_reactants_at_298_K_kJ_mol": {"ωB97M-V": 53.0, "PW6B95-D3(BJ)": 55.2, "PBE0-D3(BJ)": 48.2, "r²SCAN-D4": 42.9, "range": "12.3 kJ/mol, 25% of their mean size", "signs": "agree"}, "of_which_zero_point_kJ_mol": -5.6, "entropy_at_298_K_J_mol_K": -174.4, "parting": ["Si–Br 2.82 Å, order 0.43", "H–O 1.13 Å, order 0.56"], "forming": ["Si–O 1.72 Å, order 0.93", "H–Br 1.77 Å, order 0.47"], "charge_on_the_first_reactants_atoms_e": -0.25, "structure_Å": "Br 0.00 0.00 0.00; Si 2.13 0.15 0.44; Br 2.95 -1.00 -1.31; Br 1.25 1.81 2.54; Br 3.11 -0.95 2.06; C 4.74 3.03 -0.47; H 4.15 3.59 -1.21; H 5.43 3.69 0.05; H 5.28 2.24 -1.01; C 3.79 2.39 0.49; O 2.91 1.60 -0.03; O 3.88 2.63 1.72; H 2.93 2.29 2.23"}]}], "rates": {"°C": [100, 200, 300, 400], "log10_rate_constant_cm3_per_molecule_and_s": {"ωB97M-V": [-23.0, -21.3, -20.2, -19.4], "PW6B95-D3(BJ)": [-23.3, -21.6, -20.4, -19.6], "PBE0-D3(BJ)": [-22.3, -20.8, -19.8, -19.0], "r²SCAN-D4": [-21.6, -20.2, -19.3, -18.6], "range": [1.7, 1.4, 1.1, 1.0]}, "ωB97M-V_log10_chance_per_collision": [-13.5, -11.9, -10.8, -10.0], "ωB97M-V_limited_at_300_°C_by": "a saddle", "ωB97M-V_tunnelling_factor_at_the_highest_saddle": [1.0, 1.0, 1.0, 1.0]}, "doubts": ["Some of these results are doubtful; see the notes after them."], "notes_on_the_results": {"doubts": ["On the potential the singlet saddle's descent towards the reactants stops in a strained form, about 58 kJ/mol over them. The way between the two wasn't sought, so the barrier may be higher."]}, "run_times": ["search over shapes, conformers and spins, with the learned potential OrbMol-v2, 4 runs (2 to 11 atoms): 14 to 39 s each on 4 vCPUs (AMD EPYC).", "ωB97X-D3(BJ) relaxations and vibrations, and single points in four functionals, in PySCF, 2 runs (5 to 11 atoms): 312 to 891 s each on 8 vCPUs (AMD EPYC).", "ωB97X-D3(BJ) relaxations and vibrations, and single points in four functionals, in PySCF, 2 runs (2 to 8 atoms): 10 to 142 s each on 4 vCPUs (AMD EPYC).", "search for a reaction's path, with the learned potential OrbMol-v2, 2 runs (13 atoms): 381 to 1,023 s each on 16 vCPUs (AMD EPYC).", "ωB97X-D3(BJ) saddle search and vibrations, and single points in four functionals, in PySCF (13 atoms): 7,220 s on 16 vCPUs (AMD EPYC).", "CCSD(T) in a triple-zeta basis, and MP2 in that and a quadruple-zeta one, in PySCF (5 atoms): 351 s on 16 vCPUs (AMD EPYC).", "CCSD(T) in a triple-zeta basis, and MP2 in that and a quadruple-zeta one, in PySCF (8 atoms): 94 s on 8 vCPUs (AMD EPYC).", "CCSD(T) in a triple-zeta basis, and MP2 in that and a quadruple-zeta one, in PySCF (11 atoms): 5,817 s on 32 vCPUs (AMD EPYC).", "CCSD(T) in a triple-zeta basis, and MP2 in that and a quadruple-zeta one, in PySCF (2 atoms): 6 s on 4 vCPUs (AMD EPYC)."]}